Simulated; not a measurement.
{"material": "Cmc2₁ Si₂N₂O(110) on I-42m Zr₃GeO₈(001)", "family": "junctions of semiconductors and insulators", "design": {"substrate": "Zr3GeO8", "film": "Si2N2O", "fit": 1}, "method": "One abrupt interface between two stoichiometric slabs in vacuum, at 0 K, with the film strained to the substrate. Indices are on the axes of each space group's standard setting. Each crystal was relaxed beforehand in r²SCAN+rVV10 in VASP. The learned potential PET-MAD ranked its faces and endings, and with D3 chose the arrangement, and but for magnetic metals and some other magnets set the film's thinning and inner displacements and each slab's far face, which DFT holds as they are. r²SCAN+rVV10 in our DFT code (PAW, 480 eV, dipole correction) relaxed up to 6 Å on each side of the interface, and the same atoms of each slab alone, for up to three pairs of endings. The values are those of the pair with the highest work of separation less the cost of its two cuts, which is the potential's less what the bare slabs gain in DFT. Band edges are those of the unstrained bulk crystals in HSE06, plus any spin–orbit shift from r²SCAN in VASP, lined up by the atoms' potentials in each slab's middle, and followed to the interface along any field there.", "check_against_measurements": {"summary": "The valence offsets were compared with published measurements on 103 pairs, whatever face was measured, and the conduction offsets on 40, many of them derived from measured gaps. They were 0.91 and 0.93 eV off (root mean square). Half of the valence offsets were within 0.38 eV, but 19 missed by over 1 eV, and the worst by 3.9 eV. Sorted afterwards, those with a face that is said to be made neutral by a partly filled plane, or with a warning of a field, did no better than predicting no change, and those with a gap of over 6 eV were about 1.2 eV off. The work and the dipole are unchecked. About a fifth of the library was added after this comparison: most of its magnets, ordered alloys and semimetals, every crystal of over 24 atoms, and those with Pr, Nd or a noble gas.", "properties": {"valence offset": {"bar": "missed, with a mean error in a change of 0.92 eV, against a bar of 0.35 and 1.76 for predicting no change", "least_change_taken_as_resolved": "0.95 eV"}, "conduction offset": {"bar": "missed, with a mean error in a change of 0.70 eV, against a bar of 0.35 and 1.42 for predicting no change", "least_change_taken_as_resolved": "0.95 eV"}}}, "known_limit": "Our DFT code often warns that a k-mesh, which is shifted off Γ, lacks the crystal's symmetry. For 107 bulk crystals with that warning, the HSE06 gaps were within 0.1 eV of VASP's. Its effect on the slabs is untested.", "warnings": ["Nothing tests how far the two crystals would react in time, or whether this interface could be grown. Other faces, endings or oxygen contents can give very different values."], "substrate": {"formula": "Zr3GeO8", "space_group": "I-42m", "lattice_lengths_A": [5.009, 5.009, 10.454], "face": "(001)", "cells_in_the_ending": 1, "outer_planes_before_relaxing": "O₂, ZrGe at 0.9 Å, O₂ at 1.9 Å, O₂ at 2.6 Å", "on_the_relaxed_bare_face": "each element's outermost atom lies at a depth of 0.0 Å for O, 0.7 Å for Ge and 0.9 Å for Zr", "hse06_gap_eV": 5.72, "r2scan_rvv10_gap_without_spin_orbit_coupling_eV": 4.58, "spin_orbit_coupling_included": true, "bare_ionisation_energy_eV": 8.66, "bare_electron_affinity_eV": 2.94}, "film": {"formula": "Si2N2O", "space_group": "Cmc2_1", "lattice_lengths_A": [8.874, 5.489, 4.849], "face": "(110)", "cells_in_the_ending": 1, "outer_planes_before_relaxing": "SiN, O at 0.6 Å, N at 1.2 Å, Si₂ at 1.6 Å", "on_the_relaxed_bare_face": "each element's outermost atom lies at a depth of 0.0 Å for N, 0.4 Å for Si and 0.5 Å for O", "note": "The lattice lengths are the unstrained crystal's, and the bare levels the strained film's.", "hse06_gap_eV": 6.65, "r2scan_rvv10_gap_without_spin_orbit_coupling_eV": 5.54, "spin_orbit_coupling_included": false, "bare_ionisation_energy_eV": 7.75, "bare_electron_affinity_eV": 1.1}, "fit": "1 cell of Si₂N₂O(110) on 1 of Zr₃GeO₈(001), with [1-10] along [100], in 25.1 Å² and 88 atoms; the film is strained by +3.3% and −4.0% in the plane and +0.9% along its normal", "values": {"valence_offset_eV": 1.45, "conduction_offset_eV": 2.38, "work_of_separation_J_per_m2": 2.67, "shortest_distance_across_A": 1.66, "interface_dipole_eV": 0.54, "alignment": "staggered (type II), with the lower conduction edge in Zr₃GeO₈ and the higher valence edge in Si₂N₂O"}, "standard_errors": {"work_of_separation_J_per_m2": 0.04, "valence_offset_eV": 0.08, "conduction_offset_eV": 0.08, "interface_dipole_eV": 0.01}, "definitions": {"valence_offset_eV": "The film's valence edge less the substrate's.", "conduction_offset_eV": "The film's conduction edge less the substrate's.", "work_of_separation_J_per_m2": "The energy to part the interface into two relaxed slabs, with the film still strained.", "shortest_distance_across_A": "The shortest distance between an atom of the substrate and one of the film.", "interface_dipole_eV": "How far joining raises the film's levels against the substrate's, from where a common vacuum level puts them.", "standard_errors": "Rough allowances for tied endings, a field in a slab, charge in r²SCAN's bands or a semimetal's gap on the k-mesh. They aren't statistical, and leave out the method's own error."}, "search": ["the learned potential PET-MAD, with D3's dispersion, relaxed 32 placings of 2 pairs of endings, and has a work of separation of 2.76 J/m² for this one", "Zr₃GeO₈ ends, before relaxing and in one cell of its face, in O₂, ZrGe at 0.9 Å, O₂ at 1.9 Å, O₂ at 2.6 Å", "Si₂N₂O ends, before relaxing and in one cell of its face, in SiN, O at 0.6 Å, N at 1.2 Å, Si₂ at 1.6 Å"], "other_endings": ["in the same DFT with Zr₃GeO₈ ending in O₂, Zr₂ at 1.0 Å, O₂ at 1.9 Å, O₂ at 2.6 Å, which ranks 0.07 J/m² behind: valence offset +1.60 eV, conduction offset +2.54 eV, dipole +0.53 eV and work of separation 2.60 J/m², with a bare ionisation energy of 8.82 eV for Zr₃GeO₈ and Si–O nearest across (its joined cell's furthest atom, of O, moved 0.45 Å)", "another pair of endings ties with the first, in this ranking or in the potential's alone, so its values could have come first"], "bonding": "shortest distance across 1.66 Å (Si–O, the film's atom first); contacts within 1.17 times their covalent radii and 0.7 Å of both atoms' shortest: Si–O 4.0 per nm² at 1.66 Å, N–Zr 4.0 per nm² at 2.22 Å", "structure": {"cell_A": [[5.009, 0.0, 0.0], [0.0, 5.009, 0.0], [0.0, 0.0, 51.84]], "symbols": "O O Zr Zr O O O O Zr Ge O O O O Zr Zr O O O O Zr Ge O O O O Zr Zr O O O O Zr Ge O O O O Zr Zr O O O O Zr Ge O O N Si O N Si Si N O Si N N Si O N Si Si N O Si N N Si O N Si Si N O Si N N Si O N Si Si N O Si N", "substrate_atoms": 48, "positions_from_the_learned_potential_A": [[1.16, 1.18, 6.57], [3.84, 3.85, 6.57], [5.0, 2.51, 7.53], [2.5, 0.01, 7.52], [3.5, 1.51, 8.42], [1.5, 3.51, 8.42], [1.07, 1.08, 9.24], [3.94, 3.93, 9.24], [2.5, 2.51, 10.13], [5.01, 0.0, 10.15], [1.08, 3.93, 11.07], [3.93, 1.08, 11.07], [3.49, 3.49, 11.81], [1.52, 1.52, 11.81], [2.5, 0.0, 12.76], [0.0, 2.5, 12.76], [0.99, 4.02, 13.71], [4.02, 0.99, 13.71], [3.57, 3.57, 14.44], [1.44, 1.44, 14.44], [0.0, 0.0, 15.37], [2.5, 2.5, 15.37], [3.57, 1.44, 16.31], [1.44, 3.57, 16.31], [0.99, 0.99, 17.04], [4.02, 4.02, 17.04], [0.0, 2.5, 17.99], [2.5, 0.0, 17.99], [3.49, 1.52, 18.94], [1.52, 3.49, 18.94], [1.07, 1.07, 19.66], [3.94, 3.94, 19.66], [2.5, 2.5, 20.6], [0.0, 0.0, 20.6], [1.06, 3.94, 21.54], [3.96, 1.09, 21.54], [3.49, 3.5, 22.26], [1.56, 1.52, 22.33], [2.56, 0.01, 23.26], [4.99, 2.5, 23.16], [1.1, 3.88, 24.18], [4.14, 0.95, 24.15], [3.65, 3.6, 24.89], [1.59, 1.25, 25.12], [0.11, 4.85, 25.87], [2.52, 2.58, 25.81], [3.87, 1.71, 26.65], [1.49, 3.62, 26.73], [0.09, 2.02, 45.27], [0.42, 3.54, 44.9], [1.89, 4.13, 44.82], [4.34, 4.55, 44.15], [4.53, 1.26, 43.91], [2.93, 3.74, 43.6], [3.07, 2.04, 43.33], [0.52, 1.41, 42.61], [2.06, 1.23, 42.17], [2.45, 4.53, 42.14], [2.26, 2.03, 40.66], [2.61, 3.73, 40.61], [4.11, 3.97, 40.07], [1.58, 4.55, 39.49], [1.79, 1.24, 39.2], [0.19, 3.74, 38.89], [0.4, 2.04, 38.59], [2.88, 1.47, 38.03], [4.38, 1.23, 37.48], [4.72, 4.53, 37.43], [4.49, 2.03, 35.95], [4.85, 3.74, 35.9], [1.34, 3.97, 35.36], [3.82, 4.55, 34.78], [4.03, 1.24, 34.49], [2.42, 3.74, 34.18], [2.64, 2.04, 33.88], [0.11, 1.47, 33.32], [1.61, 1.23, 32.76], [1.97, 4.54, 32.72], [1.72, 2.04, 31.25], [2.06, 3.75, 31.17], [3.51, 4.02, 30.53], [0.98, 4.57, 30.12], [1.18, 1.24, 29.81], [4.64, 3.77, 29.39], [4.81, 2.06, 29.24], [2.25, 1.45, 28.62], [3.78, 1.17, 28.2], [4.31, 4.61, 27.94]], "relaxed_positions_A": [[1.16, 1.18, 6.57], [3.84, 3.85, 6.57], [5.0, 2.51, 7.53], [2.5, 0.01, 7.52], [3.5, 1.51, 8.42], [1.5, 3.51, 8.42], [1.07, 1.08, 9.24], [3.94, 3.93, 9.24], [2.5, 2.51, 10.13], [5.01, 0.0, 10.15], [1.08, 3.93, 11.07], [3.93, 1.08, 11.07], [3.49, 3.49, 11.81], [1.52, 1.52, 11.81], [2.5, 0.0, 12.76], [0.0, 2.5, 12.76], [0.99, 4.02, 13.71], [4.02, 0.99, 13.71], [3.57, 3.57, 14.44], [1.44, 1.44, 14.44], [0.0, 0.0, 15.37], [2.5, 2.5, 15.37], [3.57, 1.44, 16.31], [1.44, 3.57, 16.31], [0.99, 0.99, 17.04], [4.02, 4.02, 17.04], [0.0, 2.5, 17.99], [2.5, 0.0, 17.99], [3.49, 1.52, 18.94], [1.52, 3.49, 18.94], [1.07, 1.07, 19.66], [3.94, 3.94, 19.66], [2.5, 2.5, 20.6], [0.0, 0.0, 20.6], [1.06, 3.93, 21.53], [3.96, 1.09, 21.52], [3.49, 3.51, 22.25], [1.56, 1.52, 22.32], [2.56, 0.01, 23.27], [4.99, 2.51, 23.17], [1.09, 3.9, 24.16], [4.14, 0.95, 24.13], [3.65, 3.6, 24.88], [1.59, 1.27, 25.11], [0.1, 4.86, 25.87], [2.52, 2.59, 25.82], [3.87, 1.71, 26.64], [1.49, 3.64, 26.72], [0.11, 2.02, 45.27], [0.44, 3.54, 44.9], [1.91, 4.13, 44.82], [4.36, 4.55, 44.15], [4.55, 1.26, 43.91], [2.95, 3.74, 43.59], [3.09, 2.04, 43.32], [0.54, 1.41, 42.61], [2.08, 1.23, 42.17], [2.47, 4.53, 42.14], [2.28, 2.03, 40.66], [2.63, 3.74, 40.61], [4.13, 3.97, 40.07], [1.6, 4.55, 39.49], [1.81, 1.24, 39.2], [0.21, 3.74, 38.89], [0.42, 2.04, 38.59], [2.9, 1.47, 38.03], [4.4, 1.23, 37.48], [4.74, 4.53, 37.43], [4.51, 2.03, 35.95], [4.87, 3.74, 35.9], [1.36, 3.97, 35.36], [3.84, 4.55, 34.78], [4.05, 1.24, 34.49], [2.44, 3.74, 34.18], [2.66, 2.04, 33.88], [0.13, 1.47, 33.32], [1.63, 1.23, 32.77], [1.99, 4.54, 32.71], [1.74, 2.04, 31.24], [2.07, 3.75, 31.17], [3.51, 4.02, 30.51], [0.99, 4.56, 30.11], [1.19, 1.23, 29.81], [4.65, 3.77, 29.38], [4.81, 2.05, 29.22], [2.25, 1.44, 28.59], [3.78, 1.17, 28.2], [4.31, 4.6, 27.93]], "largest_force_eV_per_A": 0.074}, "run_times": ["structure search with the learned potential PET-MAD and D3 (88 atoms): 310 s on 16 vCPUs (AMD EPYC).", "r²SCAN+rVV10 potentials and edges of a bulk crystal in our DFT code, 2 runs (10 to 12 atoms): 9 to 12 s each on 16 vCPUs (AMD EPYC, Intel Xeon).", "HSE06 band edges of a bulk crystal in our DFT code, 2 runs (10 to 12 atoms): 7 to 13 s each on 16 vCPUs (AMD EPYC).", "r²SCAN+rVV10 relaxation of a slab in our DFT code, 5 runs (40 to 88 atoms): 24 to 365 s each on 16 vCPUs (AMD EPYC).", "r²SCAN+rVV10 single point of a slab in our DFT code, 5 runs (40 to 88 atoms): 9 to 77 s each on 16 vCPUs (AMD EPYC, Intel Xeon)."]}